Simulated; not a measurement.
{"formula": "La3B4", "space_group": "Immm", "property": "magnetic ground state among collinear orders", "method": {"name": "r²SCAN", "program": "dft", "known_error": "On metals with no moment on V to Ni or in an f shell in our tests, it told rightly whether a magnet has a net moment or is an antiferromagnet in 4 of 7, gave moments to 7 of 18 that have no magnetic order, and made weak magnets' moments several times too large. Its competing phases and elements may have used any of our builds. Put on one zero, their energies agreed within 0.13 meV per atom in nine of ten, but about one magnetic run in fifty ended in another state."}, "notes": ["The moments are spins alone, and a site's is that within a sphere whose radius is about 0.4 of its atom's shortest bond.", "A label such as La1 counts that element's sites, in the structure's order.", "The polarisation is averaged over about 0.1 eV."], "caution": "Some of these results are doubtful; see the notes after them.", "structure": {"cell": {"a": 3.179, "b": 3.896, "c": 22.251}, "sites": [["La", "2a", 0, 0, 0], ["La", "4j", 0.5, 0, 0.1659], ["B", "4i", 0, 0, 0.4224], ["B", "4j", 0.5, 0, 0.4042]], "relaxed_in": "r²SCAN", "starting_structure": "a guess, made by putting other elements into a known structure and scaling its cell"}, "values": {"magnetic_order": "ferrimagnetic", "kind_of_order_is_decided_in_this_method": true, "net_moment_μB_per_formula_unit": 0.03, "magnetisation_T": 0.002, "site_moments_μB": {"La1": 0.04, "La2": [0.04, -0.04]}, "spin_polarisation_at_fermi_level_percent": 1, "list_of_orders": [{"order": "weak moments", "energy_meV_per_magnetic_atom": -17.7}, {"order": "parallel spins", "energy_meV_per_magnetic_atom": 0}, {"order": "no moments", "energy_meV_per_magnetic_atom": 2.1}]}, "ground_state": {"method": "r²SCAN", "program": "dft", "energy_above_hull_meV_per_atom": 58}, "notes_on_the_results": {"notes": ["By their coarse meshes of k-points, the list's energies can be several meV off.", "The crystal's relaxation moved far from the starting structure.", "Spins are parallel out to 3.90 Å, and opposed in half of the La1–La2 pairs at 4.02 Å and in all of the La2–La2 pairs at 4.51 Å. DFT often gives a metal weak moments that the real one lacks, so this one's may not be real.", "This is the lowest state found from seven collinear starts. The list's distances and energies, per La, are from rougher runs with fewer k-points, on the structure relaxed from parallel spins. With the two compared states relaxed and with the full k-points, the best other state whose large spins aren't parallel, which has no moments, lies 19.7 meV per La higher."]}}